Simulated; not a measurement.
{"series": "NH₂ replaced by Br, on β-Si₃N₄(10-10) with 4.5 NH₂ and 4.5 NH per nm²", "what_changes": "the coverage", "about": "These values are gathered from the members' own records, and the series may have further members that aren't given here. A pair of members is compared in the methods that have both. The methods disagree on it if two put it in opposite orders, each by more than any stated margin, and it's otherwise too close to tell if one is within that margin. Signs are counted likewise. A percentage is null where the mean size is within the margin. Agreement between methods doesn't show that they're right.", "quantities": [{"quantity": "the mean energy of NH₂(surface) + HBr(g) → Br(surface) + NH₃(g), in eV", "methods_and_checks": ["r²SCAN+rVV10, on the lowest structures that a search on learned potentials and DFT's relaxations found. A mean or a change counts from the starting surface. RPBE, rev-vdW-DF2 and HSE06 are single points on the r²SCAN+rVV10 structures and lattice, and of those only rev-vdW-DF2 has dispersion. The cell keeps the untreated lattice, so a modified layer can be strained. Energies have no zero-point, thermal or spin–orbit terms, and none is a barrier. These values haven't been checked against measurements."], "members": [{"member": "0.8 per nm², or 1/6 for each (1×1) cell of the unreconstructed face", "note": "The added atoms lie on the surface, and break none of its back bonds.", "r²SCAN+rVV10": -0.24, "RPBE": -0.2, "rev-vdW-DF2": -0.21, "HSE06": -0.22}, {"member": "1.5 per nm², or 1/3 for each (1×1) cell of the unreconstructed face", "note": "The added atoms lie on the surface, and break none of its back bonds.", "r²SCAN+rVV10": -0.17, "RPBE": -0.16, "rev-vdW-DF2": -0.16, "HSE06": -0.15}, {"member": "3.0 per nm², or 2/3 for each (1×1) cell of the unreconstructed face", "note": "The added atoms lie on the surface, and break none of its back bonds.", "r²SCAN+rVV10": -0.06, "RPBE": -0.07, "rev-vdW-DF2": -0.07, "HSE06": -0.03}, {"member": "4.5 per nm², or 1 for each (1×1) cell of the unreconstructed face", "note": "The added atoms lie on the surface, and break none of its back bonds.", "r²SCAN+rVV10": 0.0, "RPBE": -0.01, "rev-vdW-DF2": -0.02, "HSE06": 0.03}], "agreement": {"margin": 0.03, "all methods": {"on_each_member's_sign": {"agree": 2, "disagree": 0, "too_close_to_tell": 2}, "on_each_pair's_order": {"agree": 6, "disagree": 0}}, "RPBE against r²SCAN+rVV10": {"on_each_member's_sign": {"agree": 3, "disagree": 0, "too_close_to_tell": 1}, "on_each_pair's_order": {"agree": 6, "disagree": 0}, "mean_difference": 0.0075, "mean_absolute_difference_as_percent_of_the_mean_size": 14.9, "mean_absolute_difference_in_changes_between_members_as_percent_of_their_mean_size": 20.5}, "rev-vdW-DF2 against r²SCAN+rVV10": {"on_each_member's_sign": {"agree": 3, "disagree": 0, "too_close_to_tell": 1}, "on_each_pair's_order": {"agree": 6, "disagree": 0}, "mean_difference": 0.0025, "mean_absolute_difference_as_percent_of_the_mean_size": 14.9, "mean_absolute_difference_in_changes_between_members_as_percent_of_their_mean_size": 20.5}, "HSE06 against r²SCAN+rVV10": {"on_each_member's_sign": {"agree": 2, "disagree": 0, "too_close_to_tell": 2}, "on_each_pair's_order": {"agree": 6, "disagree": 0}, "mean_difference": 0.025, "mean_absolute_difference_as_percent_of_the_mean_size": 21.3, "mean_absolute_difference_in_changes_between_members_as_percent_of_their_mean_size": 4.8}}}, {"quantity": "the rise of the vacuum level over the slab's inside, in eV", "methods_and_checks": ["r²SCAN+rVV10, on the lowest structures that a search on learned potentials and DFT's relaxations found. A mean or a change counts from the starting surface. RPBE, rev-vdW-DF2 and HSE06 are single points on the r²SCAN+rVV10 structures and lattice, and of those only rev-vdW-DF2 has dispersion. The cell keeps the untreated lattice, so a modified layer can be strained. Energies have no zero-point, thermal or spin–orbit terms, and none is a barrier. These values haven't been checked against measurements."], "members": [{"member": "0.8 per nm², or 1/6 for each (1×1) cell of the unreconstructed face", "r²SCAN+rVV10": 0.4, "RPBE": 0.39, "rev-vdW-DF2": 0.38, "HSE06": 0.4}, {"member": "1.5 per nm², or 1/3 for each (1×1) cell of the unreconstructed face", "r²SCAN+rVV10": 0.68, "RPBE": 0.66, "rev-vdW-DF2": 0.64, "HSE06": 0.68}, {"member": "3.0 per nm², or 2/3 for each (1×1) cell of the unreconstructed face", "r²SCAN+rVV10": 1.14, "RPBE": 1.11, "rev-vdW-DF2": 1.07, "HSE06": 1.15}, {"member": "4.5 per nm², or 1 for each (1×1) cell of the unreconstructed face", "r²SCAN+rVV10": 1.68, "RPBE": 1.62, "rev-vdW-DF2": 1.58, "HSE06": 1.68}], "agreement": {"margin": 0.03, "all methods": {"on_each_member's_sign": {"agree": 4, "disagree": 0}, "on_each_pair's_order": {"agree": 6, "disagree": 0}}, "RPBE against r²SCAN+rVV10": {"on_each_member's_sign": {"agree": 4, "disagree": 0}, "on_each_pair's_order": {"agree": 6, "disagree": 0}, "mean_difference": -0.03, "mean_absolute_difference_as_percent_of_the_mean_size": 3.1, "mean_absolute_difference_in_changes_between_members_as_percent_of_their_mean_size": 3.7}, "rev-vdW-DF2 against r²SCAN+rVV10": {"on_each_member's_sign": {"agree": 4, "disagree": 0}, "on_each_pair's_order": {"agree": 6, "disagree": 0}, "mean_difference": -0.0575, "mean_absolute_difference_as_percent_of_the_mean_size": 5.9, "mean_absolute_difference_in_changes_between_members_as_percent_of_their_mean_size": 6.3}, "HSE06 against r²SCAN+rVV10": {"on_each_member's_sign": {"agree": 4, "disagree": 0}, "on_each_pair's_order": {"agree": 6, "disagree": 0}, "mean_difference": 0.0025, "mean_absolute_difference_as_percent_of_the_mean_size": 0.3, "mean_absolute_difference_in_changes_between_members_as_percent_of_their_mean_size": 0.7}}}]}